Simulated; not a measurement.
{"formula": "Na2Cm2Ti3O10", "space_group": "I4/mmm", "property": "effective masses", "method": {"name": "r²SCAN without spin–orbit coupling or phonons, as the bare bands' conductivity masses, averaged over each edge's carriers at 300 K", "program": "The DFT code and BoltzTraP2 26.3.1"}, "notes": ["A carrier's mass is the harmonic mean over directions.", "The distance to the next band is the least at one k-point, among the states within 0.1 eV of the edge.", "The moments are held in their order, which a real crystal may have lost at 300 K. Another order, even of nearly the same energy, can halve or double a heavy mass.", "Values are capped at 50 mₑ. A heavier mass is only rough, and the interpolation's noise can make it far too light.", "In reality an actinide's 5f bands are much changed by spin–orbit coupling and by correlation, which are left out, so the figures for any edge that is made of them are only a rough guide.", "The remaining notes are on the crystal's structure and ground state.", "Nearly all the compounds of Cm from which the hull is built are copies of like elements' compounds, so a missing competing phase is likelier than usual.", "The gap in r²SCAN is typically 20 to 30% too narrow, by our tests.", "With spin–orbit coupling a gap in r²SCAN is usually too narrow, so it needn't be nearer the real one than the gap without.", "r²SCAN can choose the wrong magnetic order, or give one to a crystal that really has none."], "caution": "Some of these results are doubtful; see the notes after them.", "structure": {"cell": {"a": 3.814, "c": 28.447}, "sites": [["Na", "4e", 0, 0, 0.2881], ["Cm", "4e", 0, 0, 0.4246], ["Ti", "2a", 0, 0, 0], ["Ti", "4e", 0, 0, 0.147], ["O", "4c", 0, 0.5, 0], ["O", "4e", 0, 0, 0.0676], ["O", "4e", 0, 0, 0.2082], ["O", "8g", 0, 0.5, 0.132]], "relaxed_in": "r²SCAN", "starting_structure": "a guess, made by putting other elements into another crystal's structure, with its cell estimated from like compounds, by learned potentials and a fit to DFT's volumes"}, "values": {"electron_mass_mₑ": 0.66, "electron_masses_by_direction_mₑ": {"in the ab plane": 0.44, "along c": "over 50"}, "electron_density_of_states_mass_mₑ": 1.2, "effective_density_of_conduction_states_at_300_K_per_cm3": 3.3e+19, "distance_to_the_next_conduction_band_of_its_spin_eV": 0.12, "hole_mass_mₑ": 4.8, "hole_masses_by_direction_mₑ": {"in the ab plane": 3.3, "along c": "over 50"}, "hole_density_of_states_mass_mₑ": 7.1, "effective_density_of_valence_states_at_300_K_per_cm3": 4.7e+20, "distance_to_the_next_valence_band_of_its_spin_eV": 0.0}, "ground_state": {"method": "r²SCAN", "program": "dft", "energy_above_hull_meV_per_atom": 37, "magnetic_order": "antiferromagnetic"}, "notes_on_the_results": {"notes": ["Electrons: 0.44 mₑ in the ab plane and over 100000 along c, with a harmonic mean of 0.66. Their density-of-states mass, with all bands and valleys, is 1.20 mₑ. At the edge's own wavevector, the next band of its spin lies 0.15 eV higher. Among the states within 0.1 eV of the edge, that vertical distance falls to about 0.12 eV.", "Holes: 3.27 mₑ in the ab plane and 77 along c, with a harmonic mean of 4.80. Their density-of-states mass, with all bands and valleys, is 7.07 mₑ. At the edge's own wavevector, the next band of its spin lies 0.02 eV lower. Among the states within 0.1 eV of the edge, that vertical distance falls to zero.", "The magnetic cell is twice as large as the crystal's primitive cell. That folds the bands, so the next band can be the same one, brought from another wavevector.", "The remaining notes are on the crystal's structure and ground state.", "The ground state's band edges weren't searched for again with spin–orbit coupling, so its gap with that may be too wide."], "on_the_method": {"known_error": "We have no test on magnets or on bands as narrow as its holes', whose masses depend strongly on the functional, and whose real carriers often hop as small polarons."}}, "run_times": {"this_property": ["r²SCAN single point with band energies, 9 runs (34 atoms, 100 k-points, spin-polarised): from 19 s (bands at 1 k-point) to 3.6 min (bands at 160 k-points) on 16 vCPUs, summing to 18 min.", "BoltzTraP2, band interpolation and Boltzmann transport (34 atoms, 20 bands, 373 irreducible k-points): 14 s on 4 vCPUs (AMD EPYC).", "Together these used 4.9 vCPU-hours."]}}